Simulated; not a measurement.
{"formula": "Fr2H2Se", "space_group": "C2/c", "property": "orbital make-up of the electronic states", "method": {"name": "r²SCAN+rVV10, with Löwdin's projections of the states", "program": "our DFT code", "known_error": "In our tests on 61 crystals, our DFT code and VASP agreed within 0.05 eV on a centre and 1 point on a share nine times in ten, but another choice of orbitals often changes a share by 10 to 60% of itself, and typically moves a centre by 0.1 eV, or by 0.3 for an early metal's d and 0.7 for a metal's p."}, "notes": ["Our DFT code projects the states on free atoms' orbitals, made orthogonal by Löwdin's method, and our own script averages over energy, so counts and shares are approximate.", "A shell's centre is the mean energy of the middle 80% of its filled states, over all its element's atoms, and its marks are the means around their 10% and 90% points. Its count includes its share of the bonds, so a formally empty shell has one too.", "Energies are from the valence-band top, and states are counted down to −12 eV, or −17 for Se 4p. A shell may have gaps between its marks, so its centre is a mean and needn't be a level. Weight in a distant band can pull a mark far out, and the centre too.", "The shares of the highest filled and the lowest empty state are means over any states that are degenerate with them. Those within 0.3 eV can differ, since a flatter band nearby can outweigh that state.", "These states are calculated without spin–orbit coupling, which would split Se 4p.", "The remaining notes are on the crystal's structure and ground state.", "Nearly all the compounds of Fr from which the hull is built are copies of like elements' compounds, so a missing competing phase is likelier than usual.", "The gap in r²SCAN+rVV10 is typically 20 to 30% too narrow, by our tests."], "caution": "Some of these results are doubtful; see the notes after them.", "values": {"filled_shells": {"H 1s": {"electrons_per_atom": 1.0, "centre_eV": -7.77, "lower_mark_eV": -8.5, "upper_mark_eV": -7.0}, "Se 4p": {"electrons_per_atom": 5.4, "centre_eV": -0.37, "lower_mark_eV": -0.8, "upper_mark_eV": -0.1}}, "shares_within_0.3_eV_of_the_valence_band_top_percent": {"Se 4p": 91, "the rest": 9}, "shares_within_0.3_eV_of_the_conduction_band_bottom_percent": {"H 1s": 25, "Se 4p": 2, "the rest": 73}, "shares_of_the_highest_filled_state_percent": {"Se 4p": 93, "the rest": 6}, "shares_of_the_lowest_empty_state_percent": {"H 1s": 26, "Se 4p": 1, "the rest": 73}}, "structure": {"cell": {"a": 10.511, "b": 5.973, "c": 10.419, "beta": 110.67}, "sites": [["Fr", "8f", 0.126, 0.2376, 0.1263], ["H", "8f", 0.225, 0.2945, 0.4816], ["Se", "4e", 0, 0.7317, 0.25]], "relaxed_in": "r²SCAN+rVV10", "starting_structure": "a guess, made by putting other elements into another crystal's structure, with its cell estimated from like compounds, by learned potentials and a fit to DFT's volumes"}, "ground_state": {"method": "r²SCAN+rVV10", "program": "our DFT code", "energy_above_hull_meV_per_atom": 0, "magnetic_order": "none"}, "notes_on_the_results": {"notes": ["The rest of the states lies in shells that aren't named, such as most elements' outer s, or in no orbital, as between the atoms. At the conduction-band bottom it is so large that the named shells are a poor description. Most metals' empty p shells aren't projected on, so their neighbours' counts and shares take in part of that weight."]}, "run_times": {"this_property": ["Our DFT code, r²SCAN+rVV10 single point with density of states (10 atoms, 5×5×5 k-mesh, 12×12×12 k-mesh for the density of states): 2.0 min on 16 vCPUs (Intel Xeon)."]}}